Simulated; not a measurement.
{"material": "amorphous Si₇₂Al₂₈ oxynitride with 13% N", "family": "silicate, aluminate and oxynitride glasses", "design": {"Al": 28, "Mg": 0, "Sr": 0, "La": 0, "Y": 0, "Sc": 0, "Ta": 0, "Ti": 0, "nitrogen": 13}, "nominal_atomic_percent": {"Si": 26.21, "Al": 10.2, "O": 55.32, "N": 8.27}, "method": "One small cell of this glass, which a learned potential quenched from the melt. r²SCAN in the DFT code relaxed the atoms without spin, in a cell whose volume the potential had set, and HSE06 was run on the result. A gap lies between a cell's highest filled and lowest empty levels at Γ, so tail and defect states count. The formation energy is from the elements' crystals and O₂ and N₂ molecules, with no correction. The quench is many orders of magnitude faster than any real melt's, and the glass has no hydrogen or pores, so a deposited film may be denser or lighter. This composition may crystallise, unmix or lose nitrogen when it is really melted.", "check_against_measurements": "None of these values has been checked against measurements.", "atoms_in_the_cell": {"Al": 8, "N": 6, "O": 43, "Si": 20}, "shows_crystalline_order": false, "formation_energy_ev_per_atom": -2.678, "r2scan_gap_ev": 3.679, "hse06_gap_ev": 4.658, "relaxation": {"converged": true, "steps": 6, "energy_change_ev": -0.081, "largest_force_left_ev_per_angstrom": 0.024}, "structure_from_the_learned_potential": {"cubic_cell_side_angstrom": 10.126, "positions_angstrom": {"Al": [[9.295, 1.877, 7.243], [9.829, 5.072, 6.385], [0.37, 6.11, 1.596], [2.188, 6.302, 6.1], [3.988, 6.506, 8.228], [9.115, 9.328, 6.468], [1.238, 3.134, 5.131], [2.432, 5.048, 3.664]], "N": [[2.602, 3.28, 3.895], [5.119, 2.903, 2.802], [7.535, 3.054, 2.888], [3.849, 7.634, 6.699], [9.239, 8.771, 4.696], [0.051, 6.621, 9.955]], "O": [[2.87, 2.478, 1.293], [4.221, 0.803, 9.979], [8.837, 8.955, 0.236], [8.266, 5.725, 6.212], [2.836, 10.1, 7.37], [5.444, 5.948, 8.848], [1.452, 7.64, 5.242], [0.277, 0.465, 7.099], [3.791, 8.906, 1.502], [6.209, 9.361, 0.451], [1.092, 5.029, 5.142], [1.724, 9.18, 3.203], [0.767, 6.169, 7.346], [1.031, 8.997, 9.049], [4.355, 8.598, 8.959], [10.055, 2.695, 3.918], [7.275, 6.908, 0.306], [7.494, 4.438, 9.118], [3.624, 3.061, 8.866], [3.498, 6.044, 4.685], [7.518, 8.51, 2.46], [8.734, 2.149, 8.835], [9.728, 3.313, 6.388], [3.607, 0.798, 3.21], [6.374, 2.283, 7.79], [9.6, 4.612, 1.947], [1.92, 5.864, 2.279], [7.875, 6.3, 3.769], [9.973, 7.411, 2.815], [4.226, 8.534, 4.084], [2.087, 2.779, 6.668], [5.437, 10.008, 6.897], [6.597, 2.383, 0.339], [6.074, 4.814, 1.12], [6.114, 1.799, 5.17], [1.705, 1.352, 9.288], [5.993, 6.941, 5.318], [2.626, 6.545, 9.265], [1.336, 4.253, 8.839], [8.997, 8.269, 7.831], [6.357, 4.374, 4.935], [3.225, 5.123, 7.181], [8.008, 0.674, 6.555]], "Si": [[7.108, 5.791, 5.121], [4.442, 7.313, 5.124], [3.094, 1.949, 9.927], [1.478, 0.159, 8.212], [0.677, 8.305, 4.054], [9.145, 3.465, 2.91], [7.3, 2.816, 9.055], [9.756, 8.158, 9.269], [1.205, 5.895, 8.953], [6.571, 5.558, 9.876], [6.414, 1.149, 6.62], [4.631, 9.433, 0.223], [4.137, 9.158, 7.414], [6.299, 3.299, 1.645], [8.467, 7.787, 3.52], [2.568, 3.749, 7.839], [7.443, 8.422, 0.836], [3.337, 9.369, 3.005], [3.481, 2.384, 2.829], [6.242, 2.993, 4.092]]}}, "structure_relaxed_by_dft": {"cubic_cell_side_angstrom": 10.126, "positions_angstrom": {"Al": [[9.305, 1.889, 7.255], [9.792, 5.08, 6.386], [0.404, 6.109, 1.59], [2.165, 6.286, 6.085], [3.997, 6.481, 8.198], [9.103, 9.319, 6.486], [1.247, 3.168, 5.105], [2.437, 5.07, 3.624]], "N": [[2.606, 3.308, 3.867], [5.139, 2.865, 2.807], [7.545, 3.124, 2.907], [3.867, 7.644, 6.685], [9.238, 8.735, 4.722], [0.064, 6.615, 9.952]], "O": [[2.928, 2.54, 1.26], [4.243, 0.809, 9.97], [8.825, 8.933, 0.263], [8.199, 5.704, 6.265], [2.826, 10.074, 7.38], [5.46, 5.94, 8.823], [1.477, 7.67, 5.255], [0.276, 0.465, 7.112], [3.752, 8.908, 1.48], [6.2, 9.34, 0.485], [1.066, 5.045, 5.118], [1.688, 9.185, 3.177], [0.752, 6.163, 7.338], [1.01, 9.009, 9.071], [4.376, 8.598, 8.96], [10.048, 2.686, 3.927], [7.274, 6.875, 0.324], [7.509, 4.425, 9.138], [3.645, 3.056, 8.829], [3.484, 6.059, 4.683], [7.505, 8.46, 2.484], [8.765, 2.14, 8.855], [9.71, 3.321, 6.385], [3.551, 0.808, 3.182], [6.392, 2.282, 7.82], [9.638, 4.61, 1.958], [1.965, 5.916, 2.245], [7.906, 6.255, 3.804], [9.971, 7.391, 2.829], [4.191, 8.546, 4.055], [2.078, 2.786, 6.643], [5.426, 10.033, 6.906], [6.653, 2.364, 0.372], [6.024, 4.786, 1.1], [6.143, 1.803, 5.186], [1.724, 1.36, 9.291], [5.987, 6.972, 5.255], [2.63, 6.568, 9.227], [1.364, 4.261, 8.839], [8.99, 8.268, 7.847], [6.297, 4.384, 4.94], [3.217, 5.121, 7.155], [8.01, 0.671, 6.584]], "Si": [[7.081, 5.783, 5.134], [4.42, 7.33, 5.095], [3.119, 1.965, 9.907], [1.475, 0.164, 8.232], [0.673, 8.296, 4.063], [9.16, 3.479, 2.921], [7.332, 2.805, 9.081], [9.748, 8.149, 9.287], [1.215, 5.898, 8.938], [6.559, 5.538, 9.875], [6.423, 1.165, 6.646], [4.622, 9.428, 0.226], [4.143, 9.155, 7.425], [6.313, 3.295, 1.655], [8.475, 7.75, 3.538], [2.573, 3.744, 7.817], [7.432, 8.388, 0.861], [3.295, 9.376, 2.977], [3.479, 2.396, 2.812], [6.255, 2.995, 4.099]]}}, "run_times": ["a learned potential's quench at 7 K/ps in LAMMPS, 4 melts to a run, 4 runs (401 atoms): 3,378 to 3,514 s each on 4 vCPUs (AMD EPYC).", "a learned potential's quench of 6 small cells in LAMMPS (77 atoms): 244 s on 4 vCPUs (Intel Xeon).", "r²SCAN relaxation, 6 runs (77 to 82 atoms): 20 to 59 s each on 16 vCPUs (AMD EPYC, Intel Xeon).", "r²SCAN single point, 6 runs (77 to 82 atoms): 5 to 13 s each on 16 vCPUs (AMD EPYC, Intel Xeon).", "HSE06 single point, 6 runs (77 to 82 atoms): 13 to 63 s each on 16 vCPUs (AMD EPYC, Intel Xeon)."]}